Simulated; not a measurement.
{"formula": "Mg3Ni2Al", "space_group": "Fd-3m", "property": "Bader charges", "method": {"name": "r²SCAN, with Bader's analysis of the density", "program": "our DFT code", "known_error": "In our tests on over 100 crystals, our DFT code's and VASP's mean charges of an element differed by 0.01 e in the median, and by about 0.3 e at most, in perchlorates, where our DFT code's match a calculation with all the electrons."}, "notes": ["A Bader charge is not an oxidation state: in a salt it's usually smaller, and in an alloy it also counts how the atoms share the space.", "Our own script averages the atoms' charges, and gives any maximum of the density on a bond between two like atoms of a non-metal or metalloid to those atoms.", "Electrons between the atoms, as in an electride, count as an atom's unless the density has a maximum there."], "structure": {"origin_choice": 2, "cell": {"a": 11.43}, "sites": [["Mg", "48f", 0.43, 0.125, 0.125], ["Ni", "32e", 0.2051, 0.2051, 0.2051], ["Al", "16c", 0, 0, 0]], "relaxed_in": "r²SCAN", "starting_structure": "a guess, made by putting other elements into another crystal's structure, and relaxing or resizing it with learned potentials"}, "values": {"mean_charges_e": {"Mg": 1.43, "Ni": -2.72, "Al": 1.16}, "mean_basin_volumes_Å3": {"Mg": 7.4, "Ni": 30.4, "Al": 10.3}}, "ground_state": {"method": "r²SCAN", "program": "our DFT code", "energy_above_hull_meV_per_atom": 0, "magnetic_order": "none"}, "run_times": {"this_property": ["Our DFT code, r²SCAN single point with Bader charges (24 atoms, 6×6×6 k-mesh): 2.0 min on 4 vCPUs (Intel Xeon)."]}}